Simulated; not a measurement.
{"film": "amorphous In–Mg oxide (In:Mg = 5:1)", "defect": "an oxygen vacancy", "series": "Oxygen vacancies in amorphous In–Mg oxide (In:Mg = 5:1), from site to site", "method": "Plane-wave PAW DFT in our DFT code, at the one k-point (¼, ¼, ¼) and at the film's own fixed lattice. r²SCAN found the structures, with the middle of a smooth cutoff at 330 eV in the searches and then at 540 eV. HSE06, DD-PBE0 and HISS are single points at those structures, at 510 eV. DD-PBE0 has 1/ε∞ = 0.254 of exact exchange, by the film's calculated ε∞, and HISS is a double range-separated hybrid. An even number of electrons was relaxed without spin, and then tested for a lower magnetic state in r²SCAN, but in the hybrids only at saddles with a narrow gap. \"HSE06, relaxed\" is no single point, but has each structure converged again in HSE06. At each charge DFT relaxed starting structures about the site, and for a full shell that stayed there a learned potential proposed more. The lowest form at the site was taken, which needn't be the lowest in the cell. Where hops were searched, it then settled, step by step, into any lower minimum that it reaches with its electrons kept, either over less than 0.2 eV or, if that minimum is no hop away, by a way no higher than its lowest hop. Values are for the settled form unless they say otherwise. A vacancy lies at that O site of the perfect film which is left over when all O are matched to those by the least movement, so it can move while trapped electrons stay on some of the same metals. An ionised one often settles at another site, and its main level then includes that move. Annealing, which wasn't done, would let an ionised one find lower sites and the glass close up further about it, and so raise its levels. Where no other start held two electrons, some moved metals or an O by 1 to 3 Å to make room for them, and how fast such a form arises is unknown. A hop moves an O or H by over 1.5 Å to another site, or changes what an H is bonded to. It keeps any trapped electrons at every minimum and saddle on its way, and in r²SCAN has a barrier back of at least 0.15 eV. Its barrier is r²SCAN's highest saddle over the start, with no zero-point energy or correction for images. Where it has several, those within 0.1 eV of that one were tested too, and some lower ones, as where its prefactor is large. Its rate adds the waiting time over any of them that lengthens the wait by a quarter or more in some method. An untested one may still be the slowest. A rate is along that one way, and counts no time in any minimum but the start. A hop's end may fall further. A single hop may be undone, so these aren't the activation energies of diffusion. Climbing-image nudged elastic bands (NEBs) ran towards the likeliest neighbouring minima. A saddle was sought at each hump, and any that converged was relaxed down both sides, until saddles, or NEBs with no hump, joined the two ends, or a few rounds had run. The lowest hops found are given, with each sort of end in turn. Rates are from harmonic transition-state theory with quantum modes and no thermal expansion, times Skodje and Truhlar's tunnelling factor for a parabolic barrier. A prefactor is one saddle's rate divided by exp(−barrier/kT), so it includes the zero-point energy, which the barrier leaves out. Every method's rate has r²SCAN's prefactor, in which any other mode within 15 cm⁻¹ of zero counts as 15. The modes are the whole cell's, at the lower cutoff. Structures and charges are r²SCAN's. A metal counts as bonded to O and to H within 2.65 and 2.45 Å for In and 2.65 and 2.45 Å for Mg. A bond to O is broken or made if it passes that by 0.15 Å on both sides. Coordinates are in Å from the O, the vacant site, the H or the middle of two H.", "film's_making": "The film is modelled by 6 cubic and periodic cells of 145 atoms, with no surface and no hydrogen of their own. They're fully oxidised (In at +3, Mg at +2), so no cation dopes them, and they have no carriers. A learned potential cooled each from a melt, at 30 K/ps from 1,900 to 700 K, at no pressure. Its cations began mixed at random, and cells so small can't show whether they would separate. 2 more of this film's cells were dropped for beginning to crystallise. r²SCAN relaxed the cells to zero pressure, though a cube keeps a shear stress, mostly of 1 to 2 GPa, and aged them: it put a vacancy (neutral, and +2) or a proton at each O, or a hydride beside each metal atom, relaxed, undid that and relaxed again, and kept forms that were over 0.04 eV lower with no O–O or metal–metal bond. A wider search can still find lower ones. A sputtered or ALD film isn't made so, and its structure may differ.", "known_errors": "A random sample of defects was repeated, across some tens of amorphous oxides of In or Sn with various other cations. At the same structures, 55 r²SCAN barriers differed in VASP by 0.04 eV (root mean square; 5% of their mean). Against the RPA at the same structures, 227 barriers differed by 14% of their mean in r²SCAN, 8% in HSE06, 7% in DD-PBE0 and 18% in HISS (root mean squares). On average r²SCAN's were 7% lower, and HISS's 7% higher. The following tests are of the same methods in amorphous In–Ga–Zn oxides, and not in this film. At 34 sites r²SCAN's search was repeated with twice the effort and another seed. Of their 50 lowest barriers, 37 stayed within 0.05 eV. The rest moved by a median of 24%, and three several-fold, mostly as the defect began in another form. At the full cutoff and with opposite finite differences, 12 hops' r²SCAN prefactors moved by 0.08 of a decade (root mean square; 20%), but the harmonic approximation itself wasn't tested. Converged again in cells eight times as large, in r²SCAN at the lower cutoff, 61 barriers moved by 0.10 eV (root mean square; 12% of their mean), and most where the defect rearranges the film widely. Nine more had saddles whose filled level lay over r²SCAN's conduction edge or within 0.3 eV of it, and at least four of those ionised. Even with their electrons kept at the defect, the nine fell by 25% on average (17% in HSE06 at those structures), and two by over 75%. ", "lab_check": "Nothing that this method gives for defects in this film has been checked against measurements. Against six measured amorphous oxides with Sn or Mg, HSE06's gaps were on average 31% too narrow, and HISS's and DD-PBE0's 12 and 15% off (root mean squares). What follows is of the same method in oxides of In, Ga and Zn alone. We found no measured barrier or rate that is known to be this defect's, so these values are unchecked. Models of films' anneals and transistors' drift that were built on like calculations have missed their tests against measurements.", "cell": {"atoms": "In50 Mg10 O85", "side_Å": 12.41, "film's_density_g/cm³": 6.47}, "site": "cell 1, site 107 (In2Mg2), an O that was chosen at random, apart from its cell's others", "charges": [{"charge": "+2", "start": {"vacant_O_site_in_the_perfect_film": {"its_metals_(and_how_many_O_each_has)": "Mg at 2.12 Å (5 O), In at 2.14 Å (5 O), Mg at 2.15 Å (5 O), In at 2.18 Å (6 O)", "Bader_charge_e": -1.43, "electron's_potential_energy_over_the_mean_at_O_eV": 0.38}}, "search": "14 relaxations at neighbouring places, 27 NEBs and 41 saddles", "hops": [{"hop": "the vacancy moves", "saddles_on_the_way": 1, "film's_change": {"furthest_move": "O by 2.06 Å", "move_over_0.5_Å": "7 O, 2 Mg and 1 In", "bonds_broken": "7 In–O and 1 Mg–O", "bonds_made": "6 In–O and 2 Mg–O"}, "saddle": {"its_unstable_mode_moves_most": "O", "moving_O's_metals": "Mg at 1.93 Å (4 O), Mg at 2.02 Å (4 O), In at 2.03 Å (5 O)", "atoms_within_3.5_Å_of_the_moving_O_xyz": "O 0.00 0.00 0.00; Mg -0.42 1.29 1.38; Mg 1.09 -1.32 1.07; In 0.49 -0.63 -1.87; O 1.58 -2.05 -0.64; O -1.17 2.61 0.18; O 1.23 1.32 2.50; In -0.46 2.67 -1.77; O 0.12 -1.85 2.70; O -0.38 1.04 -3.11; O -3.24 0.14 0.73; In -2.88 -1.69 -0.02; O -1.42 0.70 2.97", "imaginary_wavenumber_cm⁻¹": 78}, "end": {"metals_about_the_emptied_site": "In3Mg"}, "end_over_the_start_eV": {"r²SCAN": -0.55, "HSE06": -0.52, "DD-PBE0": -0.52, "HISS": -0.42, "HSE06, relaxed": -0.55}, "barrier_eV": {"r²SCAN": 0.38, "HSE06": 0.35, "DD-PBE0": 0.35, "HISS": 0.36, "HSE06, relaxed": 0.34}, "barrier's_range_across_methods": {"eV": 0.04, "percent_of_their_mean": 12}, "zero-point_change_eV": 0.02, "rates": {"100 °C": {"prefactor_THz": 1.8, "log10_of_the_rate_per_second": {"r²SCAN": 7.1, "HSE06": 7.6, "DD-PBE0": 7.5, "HISS": 7.4, "HSE06, relaxed": 7.7}, "range_in_decades": 0.6}, "250 °C": {"prefactor_THz": 2.1, "log10_of_the_rate_per_second": {"r²SCAN": 8.6, "HSE06": 9.0, "DD-PBE0": 8.9, "HISS": 8.9, "HSE06, relaxed": 9.0}, "range_in_decades": 0.4}, "400 °C": {"prefactor_THz": 2.2, "log10_of_the_rate_per_second": {"r²SCAN": 9.5, "HSE06": 9.8, "DD-PBE0": 9.7, "HISS": 9.7, "HSE06, relaxed": 9.8}, "range_in_decades": 0.3}}}, {"hop": "the vacancy moves", "saddles_on_the_way": 3, "film's_change": {"furthest_move": "O by 3.24 Å", "move_over_0.5_Å": "9 O, 2 Mg and 3 In", "bonds_broken": "8 In–O and 2 Mg–O", "bonds_made": "7 In–O and 4 Mg–O"}, "saddle": {"its_unstable_mode_moves_most": "O", "moving_O's_metals": "In at 2.11 Å (5 O), Mg at 2.18 Å (5 O), Mg at 2.28 Å (5 O), In at 2.57 Å (6 O)", "atoms_within_3.5_Å_of_the_moving_O_xyz": "O 0.00 0.00 0.00; In -1.79 -0.15 -1.11; Mg 1.99 -0.78 0.41; Mg 0.65 2.12 0.54; In -0.77 -0.49 2.40; O 1.32 -0.68 2.32; O -0.49 1.76 2.22; O -2.56 1.44 0.03; O 2.61 -0.77 -1.44; In 1.57 0.71 -2.58; O 1.89 2.23 -1.17; O -1.39 -1.59 -2.64; O 1.79 -2.87 0.58", "imaginary_wavenumber_cm⁻¹": 106}, "end": {"metals_about_the_emptied_site": "In3"}, "end_over_the_start_eV": {"r²SCAN": -0.06, "HSE06": -0.03, "DD-PBE0": -0.03, "HISS": 0.04, "HSE06, relaxed": -0.09}, "barrier_eV": {"r²SCAN": 0.49, "HSE06": 0.63, "DD-PBE0": 0.63, "HISS": 0.83, "HSE06, relaxed": 0.61}, "barrier's_range_across_methods": {"eV": 0.34, "percent_of_their_mean": 53}, "zero-point_change_eV": -0.08, "other_saddles_that_slow_it": [{"over_r²SCAN's_highest_eV": {"r²SCAN": -0.21, "HSE06": -0.37, "DD-PBE0": -0.38, "HISS": -0.62}, "imaginary_wavenumber_cm⁻¹": 71, "zero-point_change_eV": 0.0, "prefactor_THz": {"100 °C": 15.0, "250 °C": 16.0, "400 °C": 17.0}}], "rates": {"100 °C": {"prefactor_THz": 340.0, "log10_of_the_rate_per_second": {"r²SCAN": 7.9, "HSE06": 6.1, "DD-PBE0": 6.0, "HISS": 3.4, "HSE06, relaxed": 6.2}, "range_in_decades": 4.5}, "250 °C": {"prefactor_THz": 260.0, "log10_of_the_rate_per_second": {"r²SCAN": 9.6, "HSE06": 8.4, "DD-PBE0": 8.3, "HISS": 6.5, "HSE06, relaxed": 8.5}, "range_in_decades": 3.2}, "400 °C": {"prefactor_THz": 230.0, "log10_of_the_rate_per_second": {"r²SCAN": 10.6, "HSE06": 9.7, "DD-PBE0": 9.6, "HISS": 8.2, "HSE06, relaxed": 9.8}, "range_in_decades": 2.4}}, "notes": ["Its rates count the other saddle given too, while the barrier and the prefactor beside them are those of r²SCAN's highest alone. A height over it is from single points at both saddles, as the search left them, with spin tested only at a narrow gap. Relaxed HSE06 takes HSE06's."]}, {"hop": "the vacancy moves", "saddles_on_the_way": 2, "film's_change": {"furthest_move": "O by 2.32 Å", "move_over_0.5_Å": "5 O and 2 Mg", "bonds_broken": "2 In–O and 2 Mg–O", "bonds_made": "3 In–O and 2 Mg–O"}, "saddle": {"its_unstable_mode_moves_most": "O", "moving_O's_metals": "Mg at 1.88 Å (4 O), In at 2.03 Å (5 O)", "atoms_within_3.5_Å_of_the_moving_O_xyz": "O 0.00 0.00 0.00; Mg 0.92 -0.10 1.63; In 0.32 1.38 -1.45; In 1.69 -2.04 -0.61; O 0.73 -2.24 1.46; O -0.05 -0.17 -2.86; O -2.39 -1.38 -1.00; In -2.93 0.09 0.33; O 0.68 2.96 -0.02; O -0.16 -2.80 -1.20; In -1.37 -2.74 0.53; O 2.41 1.09 -1.94; O -0.05 -0.10 3.30; O 2.73 0.60 1.81; Mg -1.18 -1.86 -2.57; O -2.51 -1.33 2.01", "imaginary_wavenumber_cm⁻¹": 184}, "end": {"metals_about_the_emptied_site": "In2Mg2"}, "end_over_the_start_eV": {"r²SCAN": -0.22, "HSE06": -0.12, "DD-PBE0": -0.11, "HISS": -0.01}, "barrier_eV": {"r²SCAN": 0.77, "HSE06": 0.88, "DD-PBE0": 0.88, "HISS": 1.0, "HSE06, relaxed": 0.88}, "barrier's_range_across_methods": {"eV": 0.23, "percent_of_their_mean": 26}, "zero-point_change_eV": -0.04, "rates": {"100 °C": {"prefactor_THz": 25.0, "log10_of_the_rate_per_second": {"r²SCAN": 3.0, "HSE06": 1.6, "DD-PBE0": 1.5, "HISS": -0.1, "HSE06, relaxed": 1.5}, "range_in_decades": 3.1}, "250 °C": {"prefactor_THz": 23.0, "log10_of_the_rate_per_second": {"r²SCAN": 6.0, "HSE06": 4.9, "DD-PBE0": 4.9, "HISS": 3.8, "HSE06, relaxed": 4.9}, "range_in_decades": 2.2}, "400 °C": {"prefactor_THz": 22.0, "log10_of_the_rate_per_second": {"r²SCAN": 7.6, "HSE06": 6.8, "DD-PBE0": 6.7, "HISS": 5.9, "HSE06, relaxed": 6.8}, "range_in_decades": 1.7}}, "notes": ["At the end, relaxing in HSE06 led to another structure, with a move of 0.5 Å, so that has no value."]}]}, {"charge": "0", "start": {"vacant_O_site_in_the_perfect_film": {"its_metals_(and_how_many_O_each_has)": "Mg at 2.12 Å (5 O), In at 2.14 Å (5 O), Mg at 2.15 Å (5 O), In at 2.18 Å (6 O)", "Bader_charge_e": -1.43, "electron's_potential_energy_over_the_mean_at_O_eV": 0.38}, "trapped_electrons": {"of_the_highest_filled_level": "In with 4 O has 22% (and gains 0.70 e), In with 5 O has 14% (and gains 0.39 e)", "closest_of_those_metals": "In–In at 3.06 Å, against 3.74 in the perfect film"}}, "search": "15 relaxations at neighbouring places, 10 NEBs and 12 saddles", "ionising": "It can give electrons to the conduction band. In r²SCAN the lowest such way found has its top 0.02 eV over the start. That is only an upper bound, and has no rate, since the band lies well over its true edge at this k-point.", "hops": "None with a converged saddle and its electrons trapped all the way was found within about 3.5 eV, which doesn't show that there is none.", "notes": ["The search went on past any minimum in which its electrons stayed on the same two metals, or in the same lone pair of a Sn, Sb or Ge, and counted that as its own site."]}], "note_on_the_runs": "A run of rough relaxations has up to four, with the time of all and the steps of the longest.", "run_times": ["rough r²SCAN relaxations of a search, in our DFT code, 8 runs (144 atoms): 152 to 914 s each on 4 vCPUs (AMD EPYC, Intel Xeon).", "rough r²SCAN bands, with their saddles and descents, in our DFT code, 37 runs (144 atoms): 188 to 3,232 s each on 4 vCPUs (AMD EPYC, Intel Xeon).", "r²SCAN saddle search and single point, in our DFT code, 4 runs (144 atoms): 236 to 263 s each on 8 vCPUs (Intel Xeon).", "single points in HSE06, DD-PBE0, HISS, with the search for lower states, in our DFT code, 6 runs (144 atoms): 37 to 46 s each on one H100.", "HSE06 saddle search and single point, in our DFT code, 3 runs (144 atoms): 24 to 28 s each on one H100.", "r²SCAN relaxation and single point, in our DFT code, 3 runs (144 atoms): 128 to 288 s each on 8 vCPUs (AMD EPYC, Intel Xeon).", "HSE06 relaxation and single point, in our DFT code, 3 runs (144 atoms): 19 to 24 s each on one H100.", "the whole cell's rough r²SCAN force constants, by finite differences, in our DFT code, 5 runs (144 atoms): 125 to 157 s each on one H100.", "single points in r²SCAN, HSE06, DD-PBE0, HISS, with the search for lower states, in our DFT code, 2 runs (144 atoms): 47 s each on one H100."]}